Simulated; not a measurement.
{"formula": "Hf3Ru4Sb", "space_group": "R-3m", "property": "orbital make-up of the electronic states", "method": {"name": "r²SCAN, with Löwdin's projections of the states", "program": "our DFT code", "known_error": "In our tests on 61 crystals, our DFT code and VASP agreed within 0.05 eV on a centre and 1 point on a share nine times in ten, but another choice of orbitals often changes a share by 10 to 60% of itself, and typically moves a centre by 0.1 eV, or by 0.3 for an early metal's d and 0.7 for a metal's p."}, "notes": ["Our DFT code projects the states on free atoms' orbitals, made orthogonal by Löwdin's method, and our own script averages over energy, so counts and shares are approximate.", "A shell's centre is the mean energy of the middle 80% of its filled states, over all its element's atoms, and its marks are the means around their 10% and 90% points. Its count includes its share of the bonds, so a formally empty shell has one too.", "Energies are from the Fermi level, and states are counted down to −12 eV, or −17 for Hf 5d, Sb 5s and Sb 5p. A shell may have gaps between its marks, so its centre is a mean and needn't be a level. Weight in a distant band can pull a mark far out, and the centre too.", "Densities of states are of both spins, and are converged to about 5%, except beside narrow peaks and in dips. Those at the Fermi level are averaged over about 0.1 eV, so beside a steep edge they take in its tail.", "The rest of the states lies in shells that aren't named, such as most elements' outer s, or in no orbital, as between the atoms. Most metals' empty p shells aren't projected on, so their neighbours' counts and shares take in part of that weight.", "These states are calculated without spin–orbit coupling, which would split Hf 5d and Sb 5p.", "The remaining notes are on the crystal's structure and ground state.", "The magnetic orders were compared without spin–orbit coupling, which is strong on Ru, and can change which is lowest."], "caution": "The crystal's structure or ground state is in some doubt; see the notes after the results.", "structure": {"cell": {"a": 4.548, "c": 22.47}, "sites": [["Hf", "3a", 0, 0, 0], ["Hf", "6c", 0, 0, 0.2487], ["Ru", "6c", 0, 0, 0.1225], ["Ru", "6c", 0, 0, 0.3737], ["Sb", "3b", 0, 0, 0.5]], "relaxed_in": "r²SCAN", "starting_structure": "a guess, made by putting other elements into another crystal's structure, and relaxing or resizing it with learned potentials"}, "values": {"filled_shells": {"Hf 5d": {"electrons_per_atom": 2.9, "centre_eV": -3.51, "lower_mark_eV": -5.7, "upper_mark_eV": -1.8}, "Ru 4d": {"electrons_per_atom": 7.5, "centre_eV": -3.13, "lower_mark_eV": -5.0, "upper_mark_eV": -1.7}, "Sb 5s": {"electrons_per_atom": 1.4, "centre_eV": -11.53, "lower_mark_eV": -12.2, "upper_mark_eV": -6.2}, "Sb 5p": {"electrons_per_atom": 3.3, "centre_eV": -5.41, "lower_mark_eV": -7.0, "upper_mark_eV": -1.9}}, "states_at_the_fermi_level_per_eV_per_atom": 0.48, "mean_states_per_eV_per_atom_in_ranges_from_the_fermi_level": {"−1.5 to 0 eV": 0.26, "−0.3 to 0 eV": 0.37, "0 to 0.3 eV": 0.52, "0 to 1.5 eV": 0.88}, "shares_at_the_fermi_level_percent": {"Ru 4d": 65, "Hf 5d": 18, "Sb 5p": 9, "Sb 5s": 1, "the rest": 7}, "states_at_the_fermi_level_per_eV_per_atom_of_its_element": {"Hf 5d": 0.23, "Ru 4d": 0.62, "Sb 5s": 0.02, "Sb 5p": 0.34}}, "ground_state": {"method": "r²SCAN", "program": "our DFT code", "energy_above_hull_meV_per_atom": 37, "magnetic_order": "ferromagnetic"}, "notes_on_the_results": {"notes": ["Within 1.5 eV of the Fermi level the density of states, per eV and atom and averaged over about 0.1 eV, is highest (1.14) at +0.65 eV. Unaveraged, it is under 0.002, as in a gap or a very light band, from about −0.93 to −0.48 eV.", "The remaining notes are on the crystal's structure and ground state.", "DFT often gives a metal weak moments that the real one lacks, so this one's may not be real."]}, "run_times": {"this_property": ["Our DFT code, r²SCAN single point with density of states (8 atoms, 9×9×9 k-mesh, 17×17×17 k-mesh for the density of states, spin-polarised): 79 s on 16 vCPUs (AMD EPYC)."]}}